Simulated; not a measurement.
{"material": "Pbcn V₂C(010) on P6₃mc ZnO(10-10)", "family": "metals on semiconductors and insulators", "design": {"substrate": "ZnO", "film": "V2C", "fit": 1}, "method": "One abrupt interface between two stoichiometric slabs in vacuum, at 0 K, with the film strained to the substrate. Indices are on the axes of each space group's standard setting. Each crystal was relaxed beforehand in r²SCAN+rVV10 in VASP. The learned potential PET-MAD ranked its faces and endings, and with D3 chose the arrangement, and but for magnetic metals and some other magnets set the film's thinning and inner displacements and each slab's far face, which DFT holds as they are. r²SCAN+rVV10 in our DFT code (PAW, 480 eV, dipole correction) relaxed up to 6 Å on each side of the interface, and the same atoms of each slab alone, for up to three pairs of endings. The values are those of the pair with the highest work of separation less the cost of its two cuts, which is the potential's less what the bare slabs gain in DFT. Band edges are those of the unstrained bulk crystals in HSE06, plus any spin–orbit shift from r²SCAN in VASP, lined up by the atoms' potentials in each slab's middle, and followed to the interface along any field there.", "check_against_measurements": {"summary": "The barriers were compared with published measurements on 249 pairs, whatever face was measured and with a pair's two barriers related by its measured gap, and were 0.45 eV off for electrons and 0.53 for holes (root mean square), with the largest misses on wide gaps. Their differences between two substrates under one metal beat predicting none, though for electrons only narrowly without the gaps of over 5 eV, but those between two metals on one substrate didn't: they were 0.44 eV off against 0.38, though 70% of those measured at 0.2 eV or more had the right sign. The works were compared with those of 62 pairs, mostly from liquid drops on ceramics or glass and then raised by 28% (the median by which the solid metals' calculated surface energies exceed their liquids' measured surface tensions), and were 0.76 J/m² too high on average, most of all on nitrides, SiC and diamond, and their differences were worse than predicting none (1.04 against 0.54 J/m²). The dipole is unchecked. Where two metals' barriers were calculated to differ by 0.65 eV or more, the measured difference was typically a third of that, so a ranking of metals is the calculation's, and may not hold in real contacts. The 25 electron barriers that were calculated at 0.6 eV or less, with 1.5 eV or more for holes, were 0.5 eV too low on average. About a fifth of the library was added after this comparison: most of its magnets, ordered alloys and semimetals, every crystal of over 24 atoms, and those with Pr, Nd or a noble gas. Eleven electron barriers with those metals, seven of them Cr's, were then 0.77 eV off, or 0.43 without Cr on BN, which was 2.2 eV too low. Three more were stopped unfinished.", "properties": {"electron barrier": {"bar": "missed, with an error in a change of substrate of 0.63 eV, against a bar of 0.40 and 1.31 for predicting no change", "least_change_taken_as_resolved": "0.65 eV"}, "hole barrier": {"bar": "missed, with an error in a change of substrate of 0.80 eV, against a bar of 0.40 and 1.71 for predicting no change", "least_change_taken_as_resolved": "0.8 eV"}}, "failed": {"a barrier's change between two metals on one substrate": "an error of 0.44 eV, against a bar of 0.40 and 0.38 for predicting no change", "work of separation": "an error in a change of 1.04 J/m², against a bar of 0.45 and 0.54 for predicting no change"}}, "known_limit": "Against measurements of liquid metals on crystals with a gap, this method's works of separation did worse than predicting no change. They are those of ideal, clean faces, and can be many times the measured ones, above all on diamond, SiC and nitrides.", "warnings": ["Nothing tests how far the two crystals would react in time, or whether this interface could be grown. Other faces, endings or oxygen contents can give very different values."], "caution": "Some of these results are doubtful; see the notes after them.", "substrate": {"formula": "ZnO", "space_group": "P6_3mc", "lattice_lengths_A": [3.232, 3.232, 5.202], "face": "(10-10)", "cells_in_the_ending": 1, "outer_planes_before_relaxing": "ZnO, ZnO at 0.9 Å, ZnO at 2.8 Å", "on_the_relaxed_bare_face": "each element's outermost atom lies at a depth of 0.0 Å for O and 0.3 Å for Zn", "hse06_gap_eV": 2.52, "r2scan_rvv10_gap_without_spin_orbit_coupling_eV": 1.19, "spin_orbit_coupling_included": true, "bare_ionisation_energy_eV": 7.07, "bare_electron_affinity_eV": 4.55}, "film": {"formula": "V2C", "space_group": "Pbcn", "lattice_lengths_A": [4.504, 5.737, 4.997], "face": "(010)", "cells_in_the_ending": 1, "outer_planes_before_relaxing": "V₂C, V₂C at 1.4 Å, V₂C at 2.9 Å", "on_the_relaxed_bare_face": "each element's outermost atom lies at a depth of 0.0 Å for C and 0.0 Å for V", "note": "The lattice lengths are the unstrained crystal's, and the bare levels the strained film's.", "bare_work_function_eV": 3.59}, "fit": "3 cells of V₂C(010) on 4 of ZnO(10-10), with [001] along [0001], in 67.3 Å² and 218 atoms; the film is strained by +4.1% and −4.3% in the plane and +0.5% along its normal", "values": {"electron_barrier_eV": -0.19, "hole_barrier_eV": 2.71, "work_of_separation_J_per_m2": 3.03, "shortest_distance_across_A": 1.88, "interface_dipole_eV": -0.77}, "standard_errors": {"work_of_separation_J_per_m2": 0.04, "electron_barrier_eV": 0.23, "hole_barrier_eV": 0.23, "interface_dipole_eV": 0.3}, "definitions": {"electron_barrier_eV": "The substrate's conduction edge less the Fermi level.", "hole_barrier_eV": "The Fermi level less the substrate's valence edge.", "work_of_separation_J_per_m2": "The energy to part the interface into two relaxed slabs, with the film still strained.", "shortest_distance_across_A": "The shortest distance between an atom of the substrate and one of the film.", "interface_dipole_eV": "How far joining raises the film's levels against the substrate's, from where a common vacuum level puts them.", "standard_errors": "Rough allowances for tied endings, a field in a slab, charge in r²SCAN's bands or a semimetal's gap on the k-mesh. They aren't statistical, and leave out the method's own error."}, "search": ["the learned potential PET-MAD, with D3's dispersion, relaxed 32 placings of 2 pairs of endings, and has a work of separation of 3.27 J/m² for this one", "ZnO ends, before relaxing and in one cell of its face, in ZnO, ZnO at 0.9 Å, ZnO at 2.8 Å", "V₂C ends, before relaxing and in one cell of its face, in V₂C, V₂C at 1.4 Å, V₂C at 2.9 Å"], "other_endings": ["in the same DFT with V₂C ending in V₂C, V₂C at 1.5 Å, V₂C at 2.9 Å, which ranks 0.06 J/m² behind: electron barrier −0.41 eV, hole barrier 2.93 eV, dipole −0.32 eV and work of separation 2.95 J/m², with a bare work function of 3.82 eV for V₂C and V–O nearest across (its joined cell's furthest atom, of Zn, moved 0.49 Å; less sure, for charge in r²SCAN's own bands and a negative barrier)", "another pair of endings ties with the first, in this ranking or in the potential's alone, so its values could have come first"], "bonding": "shortest distance across 1.88 Å (V–O, the film's atom first); contacts within 1.17 times their covalent radii and 0.7 Å of both atoms' shortest: V–O 8.9 per nm² at 1.88–1.95 Å, C–Zn 5.9 per nm² at 2.03–2.30 Å, V–Zn 3.0 per nm² at 2.59–2.65 Å", "structure": {"cell_A": [[0.0, 5.202, 0.0], [-12.928, 0.0, 0.0], [0.0, 0.0, 50.4]], "symbols": "Zn O Zn O Zn O Zn O Zn O Zn O Zn O Zn O Zn O Zn O Zn O Zn O Zn O Zn O Zn O Zn O Zn O Zn O Zn O Zn O Zn O Zn O Zn O Zn O Zn O Zn O Zn O Zn O Zn O Zn O Zn O Zn O Zn O Zn O Zn O Zn O Zn O Zn O Zn O Zn O Zn O Zn O Zn O Zn O Zn O Zn O Zn O Zn O Zn O Zn O Zn O Zn O Zn O Zn O Zn O Zn O Zn O Zn O Zn O Zn O Zn O Zn O Zn O Zn O C V V V V C C V V V V C C V V V V C C V V V V C C V V V V C C V V V V C C V V V V C C V V V V C C V V V V C C V V V V C C V V V V C C V V V V C C V V V V C C V V V V C C V V V V C", "substrate_atoms": 128, "positions_from_the_learned_potential_A": [[-8.09, 5.03, 7.97], [-8.08, 3.22, 7.64], [-6.47, 2.61, 8.44], [-6.47, 0.64, 8.57], [-6.47, 5.19, 10.47], [-6.47, 3.23, 10.4], [-8.08, 2.62, 11.32], [-8.08, 0.64, 11.35], [-8.08, 0.0, 13.2], [-8.08, 3.23, 13.2], [-6.46, 2.6, 14.14], [-6.46, 0.63, 14.14], [-6.46, 0.0, 16.0], [-6.46, 3.23, 16.0], [-8.08, 2.6, 16.94], [-8.08, 0.63, 16.94], [-8.08, 0.0, 18.8], [-8.08, 3.23, 18.8], [-6.46, 2.6, 19.73], [-6.46, 0.63, 19.73], [-6.46, 0.0, 21.6], [-6.46, 3.23, 21.6], [-8.08, 2.6, 22.53], [-8.08, 0.63, 22.53], [-8.09, 5.2, 24.38], [-8.06, 3.22, 24.39], [-9.69, 2.64, 25.26], [-9.69, 0.67, 25.43], [-6.45, 4.95, 27.2], [-6.55, 2.99, 27.21], [-8.22, 2.6, 28.26], [-7.91, 0.47, 28.44], [-4.86, 5.03, 7.97], [-4.85, 3.22, 7.64], [-3.23, 2.61, 8.44], [-3.24, 0.64, 8.57], [-3.23, 5.19, 10.47], [-3.23, 3.23, 10.4], [-4.85, 2.62, 11.32], [-4.85, 0.64, 11.35], [-4.85, 0.0, 13.2], [-4.85, 3.23, 13.2], [-3.23, 2.6, 14.14], [-3.23, 0.63, 14.14], [-3.23, 0.0, 16.0], [-3.23, 3.23, 16.0], [-4.85, 2.6, 16.94], [-4.85, 0.63, 16.94], [-4.85, 0.0, 18.8], [-4.85, 3.23, 18.8], [-3.23, 2.6, 19.73], [-3.23, 0.63, 19.73], [-3.23, 0.0, 21.6], [-3.23, 3.23, 21.6], [-4.85, 2.6, 22.53], [-4.85, 0.63, 22.53], [-4.88, 5.16, 24.36], [-4.88, 3.18, 24.43], [-6.49, 2.5, 25.31], [-6.48, 0.52, 25.41], [-3.23, 5.13, 27.12], [-3.26, 3.14, 27.16], [-4.82, 2.44, 28.11], [-4.83, 0.36, 28.23], [-1.62, 5.03, 7.97], [-1.62, 3.22, 7.64], [-0.0, 2.61, 8.44], [-0.01, 0.64, 8.57], [-0.0, 5.19, 10.47], [-0.0, 3.23, 10.4], [-1.62, 2.62, 11.32], [-1.62, 0.64, 11.35], [-1.62, 0.0, 13.2], [-1.62, 3.23, 13.2], [-0.0, 2.6, 14.14], [-0.0, 0.63, 14.14], [-0.0, 0.0, 16.0], [-0.0, 3.23, 16.0], [-1.62, 2.6, 16.94], [-1.62, 0.63, 16.94], [-1.62, 0.0, 18.8], [-1.62, 3.23, 18.8], [-0.0, 2.6, 19.73], [-0.0, 0.63, 19.73], [-0.0, 0.0, 21.6], [-0.0, 3.23, 21.6], [-1.62, 2.6, 22.53], [-1.62, 0.63, 22.53], [-1.61, 0.01, 24.36], [-1.62, 3.23, 24.42], [-3.24, 2.55, 25.25], [-3.25, 0.58, 25.32], [-0.06, 0.14, 27.14], [-12.8, 3.32, 27.12], [-1.52, 2.83, 27.98], [-1.7, 0.7, 28.14], [-11.32, 5.03, 7.97], [-11.32, 3.22, 7.64], [-9.7, 2.61, 8.44], [-9.7, 0.64, 8.57], [-9.7, 5.19, 10.47], [-9.7, 3.23, 10.4], [-11.31, 2.62, 11.32], [-11.31, 0.64, 11.35], [-11.31, 0.0, 13.2], [-11.31, 3.23, 13.2], [-9.7, 2.6, 14.14], [-9.7, 0.63, 14.14], [-9.7, 0.0, 16.0], [-9.7, 3.23, 16.0], [-11.31, 2.6, 16.94], [-11.31, 0.63, 16.94], [-11.31, 0.0, 18.8], [-11.31, 3.23, 18.8], [-9.7, 2.6, 19.73], [-9.7, 0.63, 19.73], [-9.7, 0.0, 21.6], [-9.7, 3.23, 21.6], [-11.31, 2.6, 22.53], [-11.31, 0.63, 22.53], [-11.28, 0.04, 24.39], [-11.29, 3.28, 24.37], [-12.89, 2.66, 25.26], [-12.92, 0.68, 25.32], [-9.61, 0.09, 27.26], [-9.63, 3.33, 27.07], [-11.19, 3.2, 28.29], [-11.51, 0.29, 28.46], [-5.41, 0.34, 42.76], [-6.51, 3.95, 42.65], [-8.63, 1.94, 42.66], [-8.54, 4.6, 41.42], [-6.59, 1.28, 41.42], [-5.41, 2.94, 41.37], [-7.57, 0.34, 39.9], [-8.7, 2.02, 39.87], [-6.44, 3.86, 39.87], [-6.45, 1.26, 38.53], [-8.68, 4.63, 38.53], [-7.57, 2.94, 38.48], [-5.41, 0.34, 37.05], [-6.51, 3.85, 37.01], [-8.62, 2.04, 37.01], [-8.62, 4.64, 35.65], [-6.51, 1.25, 35.65], [-5.41, 2.94, 35.61], [-7.57, 0.34, 34.18], [-8.69, 2.03, 34.14], [-6.45, 3.86, 34.13], [-6.45, 1.26, 32.8], [-8.7, 4.63, 32.8], [-7.58, 2.94, 32.77], [-5.44, 0.36, 31.3], [-6.61, 3.88, 31.25], [-8.56, 2.03, 31.25], [-8.58, 4.61, 30.0], [-6.61, 1.3, 30.01], [-5.43, 2.94, 29.95], [-9.72, 0.34, 42.76], [-10.82, 3.95, 42.65], [-0.01, 1.94, 42.66], [-12.85, 4.6, 41.42], [-10.9, 1.28, 41.42], [-9.72, 2.94, 41.37], [-11.88, 0.34, 39.9], [-0.08, 2.02, 39.87], [-10.75, 3.86, 39.87], [-10.76, 1.26, 38.53], [-0.06, 4.63, 38.53], [-11.88, 2.94, 38.48], [-9.72, 0.34, 37.05], [-10.82, 3.85, 37.01], [-0.0, 2.04, 37.01], [-0.01, 4.64, 35.65], [-10.82, 1.25, 35.65], [-9.72, 2.94, 35.61], [-11.88, 0.34, 34.18], [-0.06, 2.03, 34.13], [-10.76, 3.86, 34.14], [-10.75, 1.25, 32.8], [-0.07, 4.62, 32.79], [-11.87, 2.94, 32.77], [-9.72, 0.33, 31.3], [-10.88, 3.84, 31.24], [-12.85, 2.01, 31.25], [-12.84, 4.58, 30.0], [-10.85, 1.26, 29.99], [-9.71, 2.92, 29.83], [-1.1, 0.34, 42.76], [-2.2, 3.95, 42.65], [-4.32, 1.94, 42.66], [-4.24, 4.6, 41.42], [-2.28, 1.28, 41.42], [-1.1, 2.94, 41.37], [-3.26, 0.34, 39.9], [-4.39, 2.02, 39.87], [-2.13, 3.86, 39.87], [-2.14, 1.26, 38.53], [-4.37, 4.63, 38.53], [-3.26, 2.94, 38.48], [-1.1, 0.34, 37.05], [-2.2, 3.85, 37.01], [-4.31, 2.04, 37.01], [-4.32, 4.64, 35.65], [-2.2, 1.25, 35.65], [-1.1, 2.94, 35.61], [-3.26, 0.34, 34.18], [-4.37, 2.04, 34.13], [-2.15, 3.86, 34.12], [-2.13, 1.26, 32.79], [-4.39, 4.64, 32.78], [-3.26, 2.95, 32.75], [-1.08, 0.33, 31.29], [-2.28, 3.9, 31.23], [-4.24, 2.01, 31.24], [-4.45, 4.63, 29.92], [-2.12, 1.27, 29.95], [-1.11, 2.97, 29.94]], "relaxed_positions_A": [[-8.09, 5.03, 7.97], [-8.08, 3.22, 7.64], [-6.47, 2.61, 8.44], [-6.47, 0.64, 8.57], [-6.47, 5.19, 10.47], [-6.47, 3.23, 10.4], [-8.08, 2.62, 11.32], [-8.08, 0.64, 11.35], [-8.08, 0.0, 13.2], [-8.08, 3.23, 13.2], [-6.46, 2.6, 14.14], [-6.46, 0.63, 14.14], [-6.46, 0.0, 16.0], [-6.46, 3.23, 16.0], [-8.08, 2.6, 16.94], [-8.08, 0.63, 16.94], [-8.08, 0.0, 18.8], [-8.08, 3.23, 18.8], [-6.46, 2.6, 19.73], [-6.46, 0.63, 19.73], [-6.46, 0.0, 21.6], [-6.46, 3.23, 21.6], [-8.08, 2.6, 22.53], [-8.08, 0.63, 22.53], [-8.12, 5.23, 24.41], [-8.05, 3.26, 24.38], [-9.7, 2.78, 25.32], [-9.71, 0.81, 25.29], [-6.46, 4.89, 27.21], [-6.65, 2.94, 27.27], [-8.47, 2.48, 28.15], [-7.52, 0.41, 28.71], [-4.86, 5.03, 7.97], [-4.85, 3.22, 7.64], [-3.23, 2.61, 8.44], [-3.24, 0.64, 8.57], [-3.23, 5.19, 10.47], [-3.23, 3.23, 10.4], [-4.85, 2.62, 11.32], [-4.85, 0.64, 11.35], [-4.85, 0.0, 13.2], [-4.85, 3.23, 13.2], [-3.23, 2.6, 14.14], [-3.23, 0.63, 14.14], [-3.23, 0.0, 16.0], [-3.23, 3.23, 16.0], [-4.85, 2.6, 16.94], [-4.85, 0.63, 16.94], [-4.85, 0.0, 18.8], [-4.85, 3.23, 18.8], [-3.23, 2.6, 19.73], [-3.23, 0.63, 19.73], [-3.23, 0.0, 21.6], [-3.23, 3.23, 21.6], [-4.85, 2.6, 22.53], [-4.85, 0.63, 22.53], [-4.91, 5.14, 24.37], [-4.91, 3.17, 24.43], [-6.54, 2.49, 25.35], [-6.48, 0.51, 25.44], [-3.26, 5.12, 27.09], [-3.3, 3.14, 27.18], [-4.88, 2.41, 28.13], [-4.79, 0.33, 28.24], [-1.62, 5.03, 7.97], [-1.62, 3.22, 7.64], [-0.0, 2.61, 8.44], [-0.01, 0.64, 8.57], [-0.0, 5.19, 10.47], [-0.0, 3.23, 10.4], [-1.62, 2.62, 11.32], [-1.62, 0.64, 11.35], [-1.62, 0.0, 13.2], [-1.62, 3.23, 13.2], [0.0, 2.6, 14.14], [0.0, 0.63, 14.14], [0.0, 0.0, 16.0], [0.0, 3.23, 16.0], [-1.62, 2.6, 16.94], [-1.62, 0.63, 16.94], [-1.62, 0.0, 18.8], [-1.62, 3.23, 18.8], [0.0, 2.6, 19.73], [0.0, 0.63, 19.73], [0.0, 0.0, 21.6], [0.0, 3.23, 21.6], [-1.62, 2.6, 22.53], [-1.62, 0.63, 22.53], [-1.62, -0.01, 24.37], [-1.65, 3.23, 24.41], [-3.26, 2.55, 25.28], [-3.27, 0.58, 25.29], [-0.16, 0.11, 27.15], [-12.87, 3.31, 27.12], [-1.57, 2.83, 28.05], [-1.79, 0.75, 28.12], [-11.32, 5.03, 7.97], [-11.32, 3.22, 7.64], [-9.7, 2.61, 8.44], [-9.7, 0.64, 8.57], [-9.7, 5.19, 10.47], [-9.7, 3.23, 10.4], [-11.31, 2.62, 11.32], [-11.31, 0.64, 11.35], [-11.31, 0.0, 13.2], [-11.31, 3.23, 13.2], [-9.7, 2.6, 14.14], [-9.7, 0.63, 14.14], [-9.7, 0.0, 16.0], [-9.7, 3.23, 16.0], [-11.31, 2.6, 16.94], [-11.31, 0.63, 16.94], [-11.31, 0.0, 18.8], [-11.31, 3.23, 18.8], [-9.7, 2.6, 19.73], [-9.7, 0.63, 19.73], [-9.7, 0.0, 21.6], [-9.7, 3.23, 21.6], [-11.31, 2.6, 22.53], [-11.31, 0.63, 22.53], [-11.29, 0.07, 24.41], [-11.33, 3.31, 24.36], [-12.9, 2.66, 25.28], [-12.95, 0.68, 25.34], [-9.74, 0.47, 27.26], [-9.66, 3.75, 27.02], [-11.14, 3.2, 28.21], [-11.84, 0.12, 28.66], [-5.37, 0.31, 42.81], [-6.47, 3.92, 42.7], [-8.58, 1.91, 42.7], [-8.5, 4.57, 41.46], [-6.55, 1.25, 41.46], [-5.37, 2.91, 41.42], [-7.52, 0.31, 39.94], [-8.65, 2.0, 39.92], [-6.4, 3.83, 39.92], [-6.41, 1.23, 38.57], [-8.64, 4.6, 38.57], [-7.52, 2.91, 38.53], [-5.37, 0.32, 37.1], [-6.47, 3.82, 37.06], [-8.58, 2.01, 37.06], [-8.58, 4.61, 35.69], [-6.47, 1.22, 35.7], [-5.37, 2.92, 35.65], [-7.53, 0.32, 34.22], [-8.65, 2.0, 34.18], [-6.4, 3.84, 34.18], [-6.41, 1.24, 32.84], [-8.65, 4.62, 32.84], [-7.54, 2.93, 32.83], [-5.38, 0.35, 31.35], [-6.53, 3.88, 31.36], [-8.53, 2.01, 31.31], [-8.51, 4.62, 30.01], [-6.53, 1.32, 30.07], [-5.38, 2.95, 30.03], [-9.68, 0.31, 42.81], [-10.78, 3.92, 42.7], [0.04, 1.91, 42.7], [-12.81, 4.57, 41.46], [-10.86, 1.25, 41.46], [-9.68, 2.91, 41.42], [-11.83, 0.31, 39.94], [-0.03, 2.0, 39.92], [-10.71, 3.83, 39.92], [-10.72, 1.23, 38.57], [-0.02, 4.6, 38.57], [-11.83, 2.91, 38.53], [-9.68, 0.32, 37.1], [-10.78, 3.82, 37.06], [0.04, 2.01, 37.06], [0.04, 4.61, 35.69], [-10.78, 1.22, 35.7], [-9.68, 2.92, 35.65], [-11.83, 0.31, 34.22], [-0.02, 2.0, 34.17], [-10.71, 3.82, 34.17], [-10.7, 1.2, 32.82], [-0.02, 4.59, 32.84], [-11.81, 2.9, 32.79], [-9.68, 0.31, 31.3], [-10.82, 3.8, 31.27], [-12.81, 1.95, 31.31], [-12.81, 4.53, 30.07], [-10.74, 1.18, 29.88], [-9.6, 2.94, 29.89], [-1.06, 0.31, 42.81], [-2.16, 3.92, 42.7], [-4.27, 1.91, 42.7], [-4.19, 4.57, 41.46], [-2.24, 1.25, 41.46], [-1.06, 2.91, 41.42], [-3.21, 0.31, 39.94], [-4.34, 2.0, 39.92], [-2.09, 3.83, 39.92], [-2.1, 1.23, 38.57], [-4.33, 4.6, 38.57], [-3.21, 2.91, 38.53], [-1.06, 0.32, 37.1], [-2.16, 3.82, 37.06], [-4.27, 2.01, 37.06], [-4.27, 4.61, 35.69], [-2.16, 1.22, 35.7], [-1.06, 2.92, 35.65], [-3.21, 0.32, 34.21], [-4.33, 2.01, 34.17], [-2.1, 3.83, 34.17], [-2.08, 1.24, 32.86], [-4.33, 4.61, 32.85], [-3.21, 2.92, 32.78], [-1.04, 0.29, 31.36], [-2.24, 3.87, 31.26], [-4.19, 1.98, 31.28], [-4.41, 4.66, 29.94], [-2.07, 1.17, 29.98], [-1.06, 2.89, 30.03]], "largest_force_eV_per_A": 0.047}, "notes_on_the_results": {"warnings": ["The Fermi level has reached r²SCAN's own conduction band, whose carriers hold it back, so the barriers are less sure. The edges are read just behind the relaxed atoms.", "A negative barrier's size isn't reliable, since the edges were corrected after the charge had settled, and the k-mesh misses the band's extremum. It means that there is little or no barrier, and that the other is about the gap."]}, "run_times": ["structure search with the learned potential PET-MAD and D3 (218 atoms): 352 s on 16 vCPUs (AMD EPYC).", "r²SCAN+rVV10 potentials and edges of a bulk crystal in our DFT code (4 atoms): 4 s on 16 vCPUs (AMD EPYC).", "HSE06 band edges of a bulk crystal in our DFT code (4 atoms): 13 s on 16 vCPUs (Intel Xeon).", "r²SCAN+rVV10 relaxation of a slab in our DFT code, 5 runs (90 to 218 atoms): 58 to 2,704 s each on 16 vCPUs (Intel Xeon).", "r²SCAN+rVV10 single point of a slab in our DFT code, 2 runs (218 atoms): 719 s each on 60 vCPUs (Intel Xeon).", "r²SCAN+rVV10 single point of a slab in our DFT code, 3 runs (90 to 128 atoms): 164 to 235 s each on 16 vCPUs (Intel Xeon)."]}